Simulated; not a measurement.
{"formula": "Y9Mg3C2", "space_group": "P-3m1", "property": "Bader charges", "method": {"name": "r²SCAN, with Bader's analysis of the density", "program": "our DFT code", "known_error": "In our tests on over 100 crystals, our DFT code's and VASP's mean charges of an element differed by 0.01 e in the median, and by about 0.3 e at most, in perchlorates, where our DFT code's match a calculation with all the electrons."}, "notes": ["Sites are numbered by element in the order of the structure's list, and are given only where an element's atoms differ by 0.05 e or more.", "A Bader charge is not an oxidation state: in a salt it's usually smaller, and in an alloy it also counts how the atoms share the space.", "Our own script averages the atoms' charges, and gives any maximum of the density on a bond between two like atoms of a non-metal or metalloid to those atoms.", "Electrons between the atoms, as in an electride, count as an atom's unless the density has a maximum there."], "caution": "The crystal's structure or ground state is in some doubt; see the notes after the results.", "structure": {"cell": {"a": 7.08, "c": 8.676}, "sites": [["Y", "3e", 0.5, 0, 0], ["Y", "6i", 0.1717, 0.8283, 0.3268], ["Mg", "1a", 0, 0, 0], ["Mg", "2d", "1/3", "2/3", 0.6655], ["C", "2d", "1/3", "2/3", 0.1711]], "relaxed_in": "r²SCAN", "starting_structure": "a guess, made by putting other elements into another crystal's structure, and relaxing or resizing it with learned potentials"}, "values": {"mean_charges_e": {"Y": 1.16, "Mg": -1.57, "C": -2.52}, "charges_of_unlike_sites_e": {"Y1": 1.3, "Y2": 1.08}, "mean_basin_volumes_Å3": {"Y": 22.8, "Mg": 40.8, "C": 21.2}, "electrons_outside_the_atoms_per_formula_unit": 0.65}, "ground_state": {"method": "r²SCAN", "program": "our DFT code", "energy_above_hull_meV_per_atom": 2, "magnetic_order": "ferromagnetic", "kind_of_order_is_decided_in_this_method": false}, "notes_on_the_results": {"notes": ["The density has maxima away from the nuclei, whose 0.65 electrons per formula unit belong to no atom.", "The remaining notes are on the crystal's structure and ground state.", "The magnetic order is undecided, since a rougher run with opposed spins, which are slight within the atomic spheres, ended near or below parallel spins and wasn't followed up. DFT often gives a metal weak moments that the real one lacks, so this one's may not be real."]}, "run_times": {"this_property": ["Our DFT code, r²SCAN single point with Bader charges (14 atoms, 288 k-points, spin-polarised): 39 s on 16 vCPUs (AMD EPYC)."]}}